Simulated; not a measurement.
{"material": "I4/mmm Bi₂O₂Se(101) on C2/c LuNbO₄(010)", "family": "junctions of semiconductors and insulators", "design": {"substrate": "LuNbO4", "film": "Bi2O2Se", "fit": 1}, "method": "One abrupt interface between two stoichiometric slabs in vacuum, at 0 K, with the film strained to the substrate. Indices are on the axes of each space group's standard setting. Each crystal was relaxed beforehand in r²SCAN+rVV10 in VASP. The learned potential PET-MAD ranked its faces and endings, and with D3 chose the arrangement, and but for magnetic metals and some other magnets set the film's thinning and inner displacements and each slab's far face, which DFT holds as they are. r²SCAN+rVV10 in our DFT code (PAW, 480 eV, dipole correction) relaxed up to 6 Å on each side of the interface, and the same atoms of each slab alone, for up to three pairs of endings. The values are those of the pair with the highest work of separation less the cost of its two cuts, which is the potential's less what the bare slabs gain in DFT. Band edges are those of the unstrained bulk crystals in HSE06, plus any spin–orbit shift, lined up by the atoms' potentials in each slab's middle, and followed to the interface along any field there. The spin–orbit shifts of Bi₂O₂Se are HSE06's own, on that build. They're how far the whole zone's edges move, against the mean potential, when the coupling is turned on. The spin–orbit shifts of LuNbO₄ are from r²SCAN in VASP.", "check_against_measurements": {"summary": "The valence offsets were compared with published measurements on 103 pairs, whatever face was measured, and the conduction offsets on 40, many of them derived from measured gaps. They were 0.91 and 0.93 eV off (root mean square). Half of the valence offsets were within 0.38 eV, but 19 missed by over 1 eV, and the worst by 3.9 eV. Sorted afterwards, those with a face that is said to be made neutral by a partly filled plane, or with a warning of a field, did no better than predicting no change, and those with a gap of over 6 eV were about 1.2 eV off. The work and the dipole are unchecked. About a fifth of the library was added after this comparison: most of its magnets, ordered alloys and semimetals, every crystal of over 24 atoms, and those with Pr, Nd or a noble gas.", "properties": {"valence offset": {"bar": "missed, with a mean error in a change of 0.92 eV, against a bar of 0.35 and 1.76 for predicting no change", "least_change_taken_as_resolved": "0.95 eV"}, "conduction offset": {"bar": "missed, with a mean error in a change of 0.70 eV, against a bar of 0.35 and 1.42 for predicting no change", "least_change_taken_as_resolved": "0.95 eV"}}}, "known_limit": "Where our DFT code holds a lanthanide's 4f shell in the core, it uses pslibrary's PAW files with an added f projector. That projector was set by agreement with VASP, so a repeat in VASP isn't wholly independent. Our DFT code often warns that a k-mesh, which is shifted off Γ, lacks the crystal's symmetry. For 107 bulk crystals with that warning, the HSE06 gaps were within 0.1 eV of VASP's. Its effect on the slabs is untested.", "warnings": ["The 4f electrons of Lu are held in the core, as for a trivalent atom, by pslibrary's PAW files with an added f projector that was set by agreement with VASP.", "Nothing tests how far the two crystals would react in time, or whether this interface could be grown. Other faces, endings or oxygen contents can give very different values."], "caution": "Some of these results are doubtful; see the notes after them.", "substrate": {"formula": "LuNbO4", "space_group": "C2/c", "lattice_lengths_A": null, "face": "(010)", "cells_in_the_ending": 1, "outer_planes_before_relaxing": "O₂, LuNb at 1.0 Å, O₂ at 1.9 Å, O₂ at 2.6 Å", "on_the_relaxed_bare_face": "each element's outermost atom lies at a depth of 0.0 Å for O, 1.0 Å for Lu and 1.0 Å for Nb", "hse06_gap_eV": 5.19, "r2scan_rvv10_gap_without_spin_orbit_coupling_eV": 4.1, "spin_orbit_coupling_included": true, "bare_ionisation_energy_eV": 8.66, "bare_electron_affinity_eV": 3.47}, "film": {"formula": "Bi2O2Se", "space_group": "I4/mmm", "lattice_lengths_A": [3.884, 3.884, 12.224], "face": "(101)", "cells_in_the_ending": 1, "outer_planes_before_relaxing": "Bi, O at 0.4 Å, Se at 1.3 Å, O at 2.2 Å", "on_the_relaxed_bare_face": "each element's outermost atom lies at a depth of 0.0 Å for Bi, 0.2 Å for O and 1.1 Å for Se", "note": "The lattice lengths are the unstrained crystal's, and the bare levels the strained film's.", "hse06_gap_eV": 0.86, "r2scan_rvv10_gap_without_spin_orbit_coupling_eV": 0.85, "spin_orbit_coupling_included": true, "bare_ionisation_energy_eV": 4.82, "bare_electron_affinity_eV": 3.96}, "fit": null, "values": {"valence_offset_eV": 3.72, "conduction_offset_eV": -0.61, "work_of_separation_J_per_m2": 0.3, "shortest_distance_across_A": 2.87, "interface_dipole_eV": -0.12, "alignment": "straddling (type I), with the lower conduction edge in Bi₂O₂Se and the higher valence edge in Bi₂O₂Se"}, "standard_errors": {}, "definitions": {"valence_offset_eV": "The film's valence edge less the substrate's.", "conduction_offset_eV": "The film's conduction edge less the substrate's.", "work_of_separation_J_per_m2": "The energy to part the interface into two relaxed slabs, with the film still strained.", "shortest_distance_across_A": "The shortest distance between an atom of the substrate and one of the film.", "interface_dipole_eV": "How far joining raises the film's levels against the substrate's, from where a common vacuum level puts them."}, "search": ["the learned potential PET-MAD, with D3's dispersion, relaxed 32 placings, and has a work of separation of 0.39 J/m² for this one", "LuNbO₄ ends, before relaxing and in one cell of its face, in O₂, LuNb at 1.0 Å, O₂ at 1.9 Å, O₂ at 2.6 Å", "Bi₂O₂Se ends, before relaxing and in one cell of its face, in Bi, O at 0.4 Å, Se at 1.3 Å, O at 2.2 Å"], "other_endings": [], "bonding": "shortest distance across 2.87 Å (O–O, the film's atom first); contacts within 1.17 times their covalent radii and 0.7 Å of both atoms' shortest: none", "structure": {"cell_A": [[-4.673, 5.151, 0.0], [-10.384, -5.151, 0.0], [0.0, 0.0, 57.6]], "symbols": "O O Lu Nb O O O O Nb Lu O O O O Lu Nb O O O O Nb Lu O O O O Lu Nb O O O O Nb Lu O O O O Lu Nb O O O O Nb Lu O O O O Lu Nb O O O O Nb Lu O O O O Lu Nb O O O O Nb Lu O O O O Lu Nb O O O O Nb Lu O O O O Lu Nb O O O O Nb Lu O O O O Lu Nb O O O O Nb Lu O O O O Lu Nb O O O O Nb Lu O O O O Lu Nb O O O O Nb Lu O O O O Lu Nb O O O O Nb Lu O O Bi O Se O Bi Bi O Se O Bi Bi O Se O Bi Bi O Se O Bi Bi O Se O Bi Bi O Se O Bi Bi O Se O Bi Bi O Se O Bi Bi O Se O Bi Bi O Se O Bi Bi O Se O Bi Bi O Se O Bi Bi O Se O Bi Bi O Se O Bi Bi O Se O Bi Bi O Se O Bi Bi O Se O Bi Bi O Se O Bi", "substrate_atoms": 144, "positions_from_the_learned_potential_A": [[-5.23, -1.09, 7.03], [-7.31, 1.11, 7.02], [-8.61, 2.58, 8.02], [-6.28, 0.01, 8.05], [-7.15, 3.91, 8.89], [-5.05, 1.25, 8.9], [-7.61, 1.31, 9.7], [-4.93, -1.31, 9.7], [-8.78, 0.0, 10.47], [-6.1, 2.58, 10.71], [-4.97, 0.86, 11.59], [-2.56, -0.86, 11.59], [-7.4, 1.71, 12.43], [-4.8, 3.44, 12.43], [-6.27, 0.0, 13.34], [-8.61, 2.58, 13.54], [-9.76, 1.28, 14.37], [-2.79, -1.28, 14.37], [-4.95, 3.87, 15.06], [-7.25, 1.28, 15.06], [-6.1, 2.58, 15.89], [-8.78, 0.0, 16.09], [-7.31, 3.44, 17.0], [-9.91, 1.71, 17.0], [-5.06, -0.87, 17.79], [-7.48, 0.87, 17.79], [-8.61, 2.58, 18.7], [-6.27, 0.0, 18.89], [-7.07, 3.86, 19.73], [-5.13, 1.29, 19.73], [-7.64, 1.29, 20.41], [-4.91, -1.29, 20.41], [-8.78, 0.0, 21.25], [-6.1, 2.58, 21.44], [-4.98, 0.87, 22.36], [-2.55, -0.87, 22.36], [-7.4, 1.71, 23.22], [-4.8, 3.44, 23.19], [-1.26, -0.0, 24.05], [-8.61, 2.58, 24.32], [-9.8, 1.29, 25.11], [-2.74, -1.3, 25.12], [-4.89, 3.84, 25.86], [-7.34, 1.32, 25.92], [-6.14, 2.62, 26.69], [-8.79, -0.02, 26.8], [-7.14, 3.68, 27.77], [-10.14, 1.43, 27.75], [-4.89, 4.06, 7.03], [-2.29, 1.11, 7.02], [-3.59, 2.58, 8.02], [-1.26, 0.01, 8.05], [-12.51, -1.24, 8.89], [-10.42, -3.9, 8.9], [-2.59, 1.31, 9.7], [-4.59, 3.85, 9.7], [-3.76, 0.0, 10.47], [-11.46, -2.57, 10.71], [-10.34, -4.29, 11.59], [-12.59, -0.86, 11.59], [-2.38, 1.71, 12.43], [-10.17, -1.71, 12.43], [-1.25, 0.0, 13.34], [-3.59, 2.58, 13.54], [-4.74, 1.28, 14.37], [-12.83, -1.28, 14.37], [-10.32, -1.28, 15.06], [-2.23, 1.28, 15.06], [-11.47, -2.58, 15.89], [-3.76, -0.0, 16.09], [-12.68, -1.71, 17.0], [-4.89, 1.71, 17.0], [-4.72, 4.28, 17.79], [-2.47, 0.87, 17.79], [-3.59, 2.58, 18.7], [-1.25, -0.0, 18.89], [-12.44, -1.29, 19.73], [-10.49, -3.86, 19.73], [-2.62, 1.29, 20.41], [-4.57, 3.86, 20.41], [-3.76, 0.0, 21.25], [-11.47, -2.58, 21.44], [-10.34, -4.28, 22.36], [-12.59, -0.87, 22.36], [-2.39, 1.7, 23.2], [-10.16, -1.7, 23.21], [-11.3, -0.0, 24.05], [-3.6, 2.57, 24.3], [-4.77, 1.27, 25.11], [-12.79, -1.29, 25.08], [-10.25, -1.33, 25.92], [-2.29, 1.29, 25.89], [-11.44, -2.62, 26.71], [-3.76, 0.04, 26.82], [-12.59, -1.6, 27.72], [-5.07, 1.57, 27.77], [-10.25, -1.09, 7.03], [-12.33, 1.11, 7.02], [-8.96, -2.57, 8.02], [-11.29, 0.01, 8.05], [-7.49, -1.24, 8.89], [-10.07, 1.25, 8.9], [-7.96, -3.84, 9.7], [-9.95, -1.31, 9.7], [-13.8, 0.0, 10.47], [-6.45, -2.57, 10.71], [-9.99, 0.86, 11.59], [-7.57, -0.86, 11.59], [-7.74, -3.44, 12.43], [-5.15, -1.71, 12.43], [-11.29, 0.0, 13.34], [-8.96, -2.58, 13.54], [-10.1, -3.87, 14.37], [-7.81, -1.28, 14.37], [-5.3, -1.28, 15.06], [-12.27, 1.28, 15.06], [-6.45, -2.58, 15.89], [-13.8, 0.0, 16.09], [-7.66, -1.71, 17.0], [-10.25, -3.44, 17.0], [-10.08, -0.87, 17.79], [-12.5, 0.87, 17.79], [-8.96, -2.58, 18.7], [-11.29, 0.0, 18.89], [-7.42, -1.29, 19.73], [-10.15, 1.29, 19.73], [-7.98, -3.86, 20.41], [-9.93, -1.29, 20.41], [-13.8, 0.0, 21.25], [-6.45, -2.58, 21.44], [-9.99, 0.87, 22.36], [-7.57, -0.87, 22.36], [-7.75, -3.44, 23.2], [-5.14, -1.71, 23.22], [-6.27, 0.0, 24.06], [-8.95, -2.57, 24.31], [-10.14, -3.86, 25.09], [-7.77, -1.28, 25.12], [-5.19, -1.33, 25.92], [-12.35, 1.33, 25.88], [-6.42, -2.6, 26.68], [-13.79, -0.03, 26.71], [-7.41, -1.48, 27.78], [-10.38, -3.68, 27.76], [-7.85, 3.5, 50.58], [-9.94, 2.26, 50.39], [-7.22, 0.59, 49.46], [-4.0, -1.33, 48.6], [-5.96, -2.48, 48.36], [-7.01, 3.02, 47.06], [-9.19, 1.83, 46.76], [-6.14, 0.01, 45.83], [-7.74, 3.3, 44.91], [-9.75, 2.14, 44.52], [-8.05, -1.02, 43.5], [-8.17, 1.24, 43.1], [-5.11, -0.62, 42.17], [-6.71, 2.67, 41.25], [-8.72, 1.51, 40.86], [-7.01, -1.64, 39.84], [-7.13, 0.61, 39.44], [-4.08, -1.25, 38.52], [-7.58, -1.39, 37.6], [-7.68, 0.88, 37.2], [-5.98, -2.27, 36.18], [-6.1, -0.02, 35.78], [-7.64, 3.25, 34.92], [-6.46, -1.93, 33.94], [-6.69, 0.31, 33.63], [-9.78, 2.33, 32.39], [-5.1, -0.5, 32.05], [-6.52, 2.63, 31.21], [-5.87, -2.42, 30.4], [-6.06, -0.25, 30.1], [-9.75, 0.07, 50.58], [-11.84, -1.17, 50.39], [-9.12, -2.85, 49.46], [-10.58, 0.39, 48.6], [-12.53, -0.76, 48.36], [-8.92, -0.41, 47.06], [-11.09, -1.6, 46.76], [-8.04, -3.42, 45.83], [-9.64, -0.13, 44.91], [-11.65, -1.3, 44.52], [-9.95, -4.45, 43.5], [-10.07, -2.19, 43.1], [-11.68, 1.1, 42.17], [-8.61, -0.76, 41.25], [-10.62, -1.93, 40.86], [-13.59, 0.07, 39.84], [-9.04, -2.82, 39.44], [-10.65, 0.47, 38.52], [-14.16, 0.33, 37.6], [-9.59, -2.56, 37.2], [-12.56, -0.56, 36.18], [-8.01, -3.45, 35.78], [-9.58, -0.14, 34.9], [-13.16, -0.27, 33.95], [-8.81, -3.19, 33.63], [-11.7, -1.1, 32.38], [-11.74, 1.2, 32.16], [-8.58, -0.73, 31.04], [-12.42, -0.68, 30.41], [-7.88, -3.57, 30.16], [-11.66, -3.37, 50.58], [-3.36, 0.54, 50.39], [-5.31, 4.02, 49.46], [-2.1, 2.1, 48.6], [-4.05, 0.96, 48.36], [-10.82, -3.85, 47.06], [-2.61, 0.11, 46.76], [-4.24, 3.44, 45.83], [-11.55, -3.56, 44.91], [-3.17, 0.42, 44.52], [-6.14, 2.42, 43.5], [-1.59, -0.47, 43.1], [-3.2, 2.81, 42.17], [-10.52, -4.19, 41.25], [-2.14, -0.21, 40.86], [-5.11, 1.79, 39.84], [-5.23, 4.05, 39.44], [-2.17, 2.18, 38.52], [-5.68, 2.04, 37.6], [-5.78, 4.31, 37.2], [-4.08, 1.16, 36.18], [-4.2, 3.42, 35.78], [-11.47, -3.61, 34.94], [-4.65, 1.41, 33.97], [-4.9, 3.64, 33.6], [-3.07, 0.56, 32.22], [-3.24, 2.82, 32.12], [-10.45, -4.1, 31.36], [-3.57, 0.99, 30.18], [-3.93, 3.11, 30.03]], "relaxed_positions_A": [[-5.23, -1.09, 7.03], [-7.31, 1.11, 7.02], [-8.61, 2.58, 8.02], [-6.28, 0.01, 8.05], [-7.15, 3.91, 8.89], [-5.05, 1.25, 8.9], [-7.61, 1.31, 9.7], [-4.93, -1.31, 9.7], [-8.78, 0.0, 10.47], [-6.1, 2.58, 10.71], [-4.97, 0.86, 11.59], [-2.56, -0.86, 11.59], [-7.4, 1.71, 12.43], [-4.8, 3.44, 12.43], [-6.27, 0.0, 13.34], [-8.61, 2.58, 13.54], [-9.76, 1.28, 14.37], [-2.79, -1.28, 14.37], [-4.95, 3.87, 15.06], [-7.25, 1.28, 15.06], [-6.1, 2.58, 15.89], [-8.78, 0.0, 16.09], [-7.31, 3.44, 17.0], [-9.91, 1.71, 17.0], [-5.06, -0.87, 17.79], [-7.48, 0.87, 17.79], [-8.61, 2.58, 18.7], [-6.27, 0.0, 18.89], [-7.07, 3.86, 19.73], [-5.13, 1.29, 19.73], [-7.64, 1.29, 20.41], [-4.91, -1.29, 20.41], [-8.78, 0.0, 21.25], [-6.1, 2.58, 21.44], [-4.98, 0.87, 22.36], [-2.55, -0.87, 22.36], [-7.39, 1.7, 23.17], [-4.81, 3.45, 23.15], [-1.25, 0.0, 24.05], [-8.61, 2.58, 24.26], [-9.78, 1.28, 25.05], [-2.76, -1.28, 25.06], [-4.89, 3.86, 25.81], [-7.33, 1.31, 25.85], [-6.14, 2.62, 26.65], [-8.78, -0.02, 26.73], [-7.16, 3.7, 27.69], [-10.08, 1.45, 27.68], [-4.89, 4.06, 7.03], [-2.29, 1.11, 7.02], [-3.59, 2.58, 8.02], [-1.26, 0.01, 8.05], [-12.51, -1.24, 8.89], [-10.42, -3.9, 8.9], [-2.59, 1.31, 9.7], [-4.59, 3.85, 9.7], [-3.76, 0.0, 10.47], [-11.46, -2.57, 10.71], [-10.34, -4.29, 11.59], [-12.59, -0.86, 11.59], [-2.38, 1.71, 12.43], [-10.17, -1.71, 12.43], [-1.25, 0.0, 13.34], [-3.59, 2.58, 13.54], [-4.74, 1.28, 14.37], [-12.83, -1.28, 14.37], [-10.32, -1.28, 15.06], [-2.23, 1.28, 15.06], [-11.47, -2.58, 15.89], [-3.76, 0.0, 16.09], [-12.68, -1.71, 17.0], [-4.89, 1.71, 17.0], [-4.72, 4.28, 17.79], [-2.47, 0.87, 17.79], [-3.59, 2.58, 18.7], [-1.25, 0.0, 18.89], [-12.44, -1.29, 19.73], [-10.49, -3.86, 19.73], [-2.62, 1.29, 20.41], [-4.57, 3.86, 20.41], [-3.76, 0.0, 21.25], [-11.47, -2.58, 21.44], [-10.34, -4.28, 22.36], [-12.59, -0.87, 22.36], [-2.37, 1.7, 23.15], [-10.17, -1.7, 23.16], [-11.29, -0.0, 24.05], [-3.59, 2.57, 24.24], [-4.75, 1.27, 25.05], [-12.81, -1.27, 25.03], [-10.25, -1.31, 25.85], [-2.27, 1.28, 25.83], [-11.44, -2.61, 26.67], [-3.77, 0.04, 26.74], [-12.57, -1.56, 27.65], [-5.07, 1.55, 27.68], [-10.25, -1.09, 7.03], [-12.33, 1.11, 7.02], [-8.96, -2.57, 8.02], [-11.29, 0.01, 8.05], [-7.49, -1.24, 8.89], [-10.07, 1.25, 8.9], [-7.96, -3.84, 9.7], [-9.95, -1.31, 9.7], [-13.8, 0.0, 10.47], [-6.45, -2.57, 10.71], [-9.99, 0.86, 11.59], [-7.57, -0.86, 11.59], [-7.74, -3.44, 12.43], [-5.15, -1.71, 12.43], [-11.29, 0.0, 13.34], [-8.96, -2.58, 13.54], [-10.1, -3.87, 14.37], [-7.81, -1.28, 14.37], [-5.3, -1.28, 15.06], [-12.27, 1.28, 15.06], [-6.45, -2.58, 15.89], [-13.8, 0.0, 16.09], [-7.66, -1.71, 17.0], [-10.25, -3.44, 17.0], [-10.08, -0.87, 17.79], [-12.5, 0.87, 17.79], [-8.96, -2.58, 18.7], [-11.29, 0.0, 18.89], [-7.42, -1.29, 19.73], [-10.15, 1.29, 19.73], [-7.98, -3.86, 20.41], [-9.93, -1.29, 20.41], [-13.8, 0.0, 21.25], [-6.45, -2.58, 21.44], [-9.99, 0.87, 22.36], [-7.57, -0.87, 22.36], [-7.74, -3.45, 23.15], [-5.16, -1.7, 23.17], [-6.27, 0.0, 24.06], [-8.95, -2.57, 24.25], [-10.12, -3.87, 25.04], [-7.79, -1.27, 25.05], [-5.21, -1.3, 25.85], [-12.33, 1.31, 25.82], [-6.42, -2.6, 26.65], [-13.79, -0.02, 26.67], [-7.44, -1.48, 27.69], [-10.36, -3.68, 27.69], [-7.88, 3.49, 50.6], [-9.97, 2.25, 50.41], [-7.25, 0.58, 49.48], [-4.03, -1.34, 48.62], [-5.99, -2.48, 48.38], [-7.04, 3.01, 47.08], [-9.22, 1.82, 46.78], [-6.17, 0.0, 45.85], [-7.77, 3.3, 44.93], [-9.78, 2.13, 44.54], [-8.08, -1.02, 43.52], [-8.2, 1.24, 43.12], [-5.14, -0.63, 42.2], [-6.74, 2.67, 41.28], [-8.75, 1.5, 40.88], [-7.05, -1.65, 39.86], [-7.17, 0.61, 39.46], [-4.11, -1.26, 38.54], [-7.61, -1.4, 37.62], [-7.72, 0.87, 37.22], [-6.02, -2.28, 36.2], [-6.14, -0.02, 35.8], [-7.65, 3.2, 34.91], [-6.52, -1.95, 33.94], [-6.76, 0.3, 33.67], [-9.81, 2.34, 32.39], [-5.12, -0.52, 32.08], [-6.56, 2.57, 31.2], [-5.86, -2.42, 30.38], [-6.01, -0.21, 30.12], [-9.78, 0.06, 50.6], [-11.87, -1.18, 50.41], [-9.15, -2.86, 49.48], [-10.61, 0.38, 48.62], [-12.57, -0.77, 48.38], [-8.95, -0.42, 47.08], [-11.12, -1.61, 46.78], [-8.08, -3.43, 45.85], [-9.68, -0.14, 44.93], [-11.68, -1.3, 44.54], [-9.98, -4.46, 43.52], [-10.1, -2.2, 43.12], [-11.72, 1.09, 42.2], [-8.65, -0.77, 41.28], [-10.65, -1.93, 40.88], [-13.62, 0.06, 39.86], [-9.07, -2.83, 39.46], [-10.69, 0.46, 38.54], [-14.19, 0.32, 37.62], [-9.62, -2.56, 37.22], [-12.59, -0.57, 36.2], [-8.04, -3.46, 35.8], [-9.58, -0.18, 34.89], [-13.17, -0.27, 33.96], [-8.81, -3.2, 33.66], [-11.71, -1.1, 32.37], [-11.75, 1.18, 32.14], [-8.57, -0.78, 31.02], [-12.41, -0.71, 30.4], [-7.88, -3.57, 30.16], [-11.69, -3.37, 50.6], [-3.39, 0.53, 50.41], [-5.35, 4.01, 49.48], [-2.13, 2.1, 48.62], [-4.09, 0.95, 48.38], [-10.85, -3.85, 47.08], [-2.64, 0.1, 46.78], [-4.27, 3.44, 45.85], [-11.58, -3.57, 44.93], [-3.2, 0.41, 44.54], [-6.18, 2.41, 43.52], [-1.62, -0.48, 43.12], [-3.24, 2.81, 42.2], [-10.55, -4.2, 41.28], [-2.17, -0.22, 40.88], [-5.14, 1.78, 39.86], [-5.26, 4.04, 39.46], [-2.21, 2.18, 38.54], [-5.71, 2.04, 37.62], [-5.81, 4.3, 37.22], [-4.11, 1.15, 36.2], [-4.23, 3.41, 35.8], [-11.47, -3.65, 34.92], [-4.66, 1.41, 33.97], [-4.93, 3.66, 33.65], [-3.15, 0.6, 32.28], [-3.26, 2.85, 32.14], [-10.43, -4.19, 31.29], [-3.69, 1.02, 30.23], [-3.99, 3.18, 30.1]], "largest_force_eV_per_A": 0.06}, "notes_on_the_results": {"warnings": ["The comparison with measurements had no search of the whole zone, and took every spin–orbit shift from r²SCAN, so it doesn't test how the edges of Bi₂O₂Se are found here."], "why_null": "Values of lattice_lengths_A and fit that aren't known to be sound are left out."}, "run_times": ["structure search with the learned potential PET-MAD and D3 (234 atoms): 649 s on 16 vCPUs (AMD EPYC).", "r²SCAN+rVV10 potentials and edges of a bulk crystal in our DFT code (12 atoms): 8 s on 16 vCPUs (AMD EPYC).", "HSE06 band edges of a bulk crystal in our DFT code (12 atoms): 42 s on 16 vCPUs (AMD EPYC).", "r²SCAN+rVV10 potentials and edges of a bulk crystal in our DFT code (5 atoms): 5 s on 16 vCPUs (AMD EPYC).", "HSE06 band edges of a bulk crystal in our DFT code (5 atoms): 6 s on 16 vCPUs (AMD EPYC).", "r²SCAN+rVV10 relaxation of a slab in our DFT code, 3 runs (144 to 234 atoms): 745 to 8,288 s each on 16 vCPUs (AMD EPYC).", "r²SCAN+rVV10 single point of a slab in our DFT code, 2 runs (144 to 234 atoms): 213 to 2,826 s each on 16 vCPUs (AMD EPYC).", "r²SCAN+rVV10 relaxation of a slab in our DFT code (90 atoms): 130 s on 16 vCPUs (AMD EPYC).", "r²SCAN+rVV10 single point of a slab in our DFT code (90 atoms): 103 s on 16 vCPUs (AMD EPYC).", "HSE06 band edges of LuNbO₄, at listed points and over the zone, in our DFT code (12 atoms): 13 s on 16 vCPUs (Intel Xeon).", "HSE06 band edges of Bi₂O₂Se, at listed points and over the zone, in our DFT code (5 atoms): 14 s on 16 vCPUs (AMD EPYC).", "HSE06 band edges of Bi₂O₂Se over the zone, without and with spin–orbit coupling, each started from r²SCAN, in our DFT code (5 atoms): 34 s on 16 vCPUs (Intel Xeon)."]}